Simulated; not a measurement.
{"subject": "Diffusion of O along the coincidence interface of Cu(001) with TiN(001)", "series": ["Solutes and the host's own atoms diffusing along the coincidence interface of Cu(001) with TiN(001), in which the moving element changes", "Diffusion of O along interfaces of Cu (fcc), in which the liner or cap changes"], "method": "Plane-wave PAW r²SCAN, at a cutoff of 540 eV, with no spin–orbit coupling, zero-point energy, tunnelling or entropy. The periodic cell has 177 sites and one defect, 9.1 Å from its images. Its size is fixed, as are the atoms at its second interface, 15.0 Å away through the Cu and 8.7 Å on the other side. The perfect crystal's cell has 108 sites, and meshes that are about as dense. A learned potential proposed the defect's forms and the hops between them, some of several atoms at once, from 4.5 Å into the Cu, where heights are negative, to 1.0 Å beyond the interface. The guest wasn't tried on the sites of the TiN or inside that, where it may lie lower. An optimiser of ours then relaxed on r²SCAN's forces the forms that might be lowest, and the forms and saddles of the lowest routes, aiming at 0.03 eV/Å, on 5 k-points and with a Gaussian smearing of 0.25 eV. Those runs had no spin. Hops in which atoms pass from site to site in a ring round the cell were left out. Each relaxed hop was traced from end to end, in steps that move no atom by more than about 1 Å, so a short one may have no points but its ends and its top. No frequencies were calculated. Each energy is a single point on 30 k-points, with a search for lower electronic states, extrapolated from a smearing of 0.15 eV. There the program solves a few k-points and interpolates to the rest, and the search's trials take a coarser mesh. The other methods are such single points on r²SCAN's deciding structures, on 30 k-points, scaled to their own volume of Cu: PBEsol (510 eV, lengths × 0.9964) and RPBE (510 eV, lengths × 1.0269). Lengths, charges and moments are r²SCAN's. A route is a chain of hops that carries O on without end, at least partly along the named direction, and its migration barrier is its highest point over that defect's lowest form. Each activation energy counts from the lowest state in its own cell, so where the interface binds the mover it can have a higher one than the crystal and still carry more. An activation energy adds the cost of forming that defect from the lowest state of O in the same cell, with the host's atoms taken from or given to the perfect crystal. O was made to travel only as an interstitial.", "known_errors": "In random cases without a gap, a second search, twice as hard and on another potential, changed the easiest direction's value by 0.03 eV on average (2% of the mean value), and by over 0.1 eV in 4 of 32, and the other direction's by 0.02 eV on average (1% of the mean value), and by over 0.1 eV in 3 of 32. In tests, mostly of metals' grain boundaries, a new search in a cell of about twice the area changed the easiest direction's value by 0.15 eV on average (8% of the mean value), and by over 0.1 eV in 7 of 12, and the other direction's by 0.13 eV on average (6% of the mean value), and by over 0.1 eV in 3 of 11. One ordered boundary or interface at 0 K isn't a real one, which is more disordered and has many routes.", "lab_check": "This sort missed its lab check, of activation energies along wires' interfaces. Differences between liners or caps were off by 0.39 eV, or 128% of their measured size. Real liners and caps are often amorphous, and ours are crystals.", "clean_interface": {"method": "r²SCAN", "surface_cells_of_wire_and_partner": [13, 9], "angle_between_their_shortest_lattice_vectors_deg": 33.7, "wire_strain_percent": 0, "partner_principal_strains_percent": [1.5, 1.5], "wire_thickness_A": 15.0, "partner_thickness_A": 8.6, "wire_atoms_in_a_full_layer": 13, "wire_atoms_added_at_the_interface": 1, "wires_outer_layers": [{"atoms": 14, "spacing_from_the_partners_first_layer_A": 2.32}], "pairs_across_the_interface": {"Cu-N": {"shortest_A": 1.99, "within_2.44_A": {"pairs_per_nm2": 7.2, "mean_A": 2.01}}, "Cu-Ti": {"shortest_A": 2.67, "within_3.5_A": {"pairs_per_nm2": 45.7, "mean_A": 2.96}}}, "work_of_separation_J_m2": 1.44, "parted_face": "The faces keep the interface's own arrangement or number of atoms, so they aren't both perfect.", "work_of_adhesion_against_a_perfect_face_J_m2": 1.32, "work_of_parting_one_layer_within_the_wire_J_m2": 2.85, "found_by": "learned potentials' searches over translations and the number of the wire's atoms, with the lowest forms relaxed in r²SCAN. The orientation and termination were chosen, and the interface was kept sharp."}, "in_the_perfect_crystal": [{"defect": "O on a site", "searched": {"PET-MAD": {"starts": 5, "forms": 1}, "r²SCAN": {"forms": 1}}, "forms": [{"form": "A", "O": {"neighbours_A": {"Cu": [2.0, 2.0, 2.0, 2.0]}, "next_atom_beyond_those_A": 2.66, "Voronoi_volume_A3": 10.8, "from_the_nearest_Cu_site_A": 0.98, "Bader_charge_e": -1.06}, "over_the_lowest_form_eV": {"r²SCAN": 0.0}}], "lowest_form_over_the_lowest_state_of_O_here_eV": {"r²SCAN": 0.28, "PBEsol": 0.25, "RPBE": 0.21}}, {"defect": "O as an interstitial", "searched": {"PET-MAD": {"starts": 23, "forms": 2, "paths": 8}, "r²SCAN": {"forms": 2, "paths": 1}}, "forms": [{"form": "A", "O": {"neighbours_A": {"Cu": [1.96, 1.96, 1.96, 1.97, 1.97, 1.97]}, "next_atom_beyond_those_A": 3.13, "Voronoi_volume_A3": 7.6, "Bader_charge_e": -1.17}, "over_the_lowest_form_eV": {"r²SCAN": 0.0}}, {"form": "B", "O": {"neighbours_A": {"Cu": [1.85, 1.85, 1.85, 1.85]}, "next_atom_beyond_those_A": 2.99, "Voronoi_volume_A3": 9.1, "Bader_charge_e": -1.09}, "over_the_lowest_form_eV": {"r²SCAN": 0.46}}], "lowest_form_over_the_lowest_state_of_O_here_eV": {"r²SCAN": 0.0, "PBEsol": 0.0, "RPBE": 0.0}, "main_hops": [{"hop": 1, "between_forms": ["A", "B"], "atoms_that_move_A": [["O", 1.54]], "O_at_the_top": {"neighbours_A": {"Cu": [1.84, 1.84, 1.85, 2.1]}, "next_atom_beyond_those_A": 2.49, "Voronoi_volume_A3": 8.6, "Bader_charge_e": -1.1}, "top_over_its_two_ends_eV": {"r²SCAN": [0.59, 0.14]}, "top_over_the_lowest_form_eV": {"r²SCAN": 0.59}}], "lowest_route_in_any_direction": {"hops_in_a_repeat": 2, "repeat_A": 2.53, "highest_hop": 1, "migration_barrier_eV": {"r²SCAN": 0.59, "PBEsol": 0.57, "RPBE": 0.47}}}], "at_the_interface": [{"defect": "O on a site", "searched": {"PET-MAD": {"starts": 30, "forms": 14}, "r²SCAN": {"forms": 2}}, "forms": [{"form": "A", "O": {"height_A": -0.76, "neighbours_A": {"Ti": [1.89], "Cu": [2.01, 2.02, 2.08, 2.11]}, "next_atom_beyond_those_A": 2.45, "Voronoi_volume_A3": 9.1, "from_the_nearest_Cu_site_A": 1.87, "Bader_charge_e": -1.2}, "host_atoms_well_off_their_sites": 2, "over_the_lowest_form_eV": {"r²SCAN": 0.0}}, {"form": "B", "O": {"height_A": -0.88, "neighbours_A": {"Ti": [1.81], "Cu": [2.11, 2.13]}, "next_atom_beyond_those_A": 2.35, "Voronoi_volume_A3": 11.3, "from_the_nearest_Cu_site_A": 1.03, "Bader_charge_e": -1.13}, "over_the_lowest_form_eV": {"r²SCAN": 0.08}}], "lowest_form_over_the_lowest_state_of_O_here_eV": {"r²SCAN": 0.0, "PBEsol": 0.07, "RPBE": 0.01}}, {"defect": "O as an interstitial", "searched": {"PET-MAD": {"starts": 156, "forms": 48, "paths": 249}, "r²SCAN": {"forms": 12, "paths": 12, "further_tops_looked_at": 19}}, "forms": [{"form": "A", "O": {"height_A": -0.82, "neighbours_A": {"Ti": [1.91], "Cu": [2.1, 2.14, 2.18, 2.3, 2.33, 2.44]}, "next_atom_beyond_those_A": 2.83, "Voronoi_volume_A3": 9.6, "Bader_charge_e": -1.19}, "over_the_lowest_form_eV": {"r²SCAN": 0.0}}, {"form": "B", "O": {"height_A": -0.79, "neighbours_A": {"Ti": [1.88], "Cu": [1.99, 2.08, 2.16, 2.26, 2.42]}, "next_atom_beyond_those_A": 2.76, "Voronoi_volume_A3": 9.8, "Bader_charge_e": -1.18}, "atoms_between_sites": ["Cu", "Cu", "Cu", "Cu", "O"], "host_atoms_well_off_their_sites": 4, "over_the_lowest_form_eV": {"r²SCAN": 0.18}}, {"form": "C", "O": {"height_A": -0.87, "neighbours_A": {"Ti": [1.83], "Cu": [2.03, 2.03]}, "next_atom_beyond_those_A": 2.52, "Voronoi_volume_A3": 10.7, "Bader_charge_e": -1.14}, "atoms_between_sites": ["Cu", "Cu", "O"], "host_atoms_well_off_their_sites": 2, "over_the_lowest_form_eV": {"r²SCAN": 0.23}}, {"form": "D", "O": {"height_A": -0.73, "neighbours_A": {"Ti": [1.89], "Cu": [1.91, 2.11, 2.11, 2.17]}, "next_atom_beyond_those_A": 2.57, "Voronoi_volume_A3": 9.5, "Bader_charge_e": -1.17}, "atoms_between_sites": ["Cu", "Cu", "O"], "host_atoms_well_off_their_sites": 2, "over_the_lowest_form_eV": {"r²SCAN": 0.25}}, {"form": "E", "O": {"height_A": -0.8, "neighbours_A": {"Ti": [1.9], "Cu": [2.06, 2.07, 2.11, 2.34, 2.37]}, "next_atom_beyond_those_A": 2.78, "Voronoi_volume_A3": 9.7, "Bader_charge_e": -1.18}, "atoms_between_sites": ["Cu", "Cu", "Cu", "Cu", "Cu", "Cu", "O"], "host_atoms_well_off_their_sites": 5, "over_the_lowest_form_eV": {"r²SCAN": 0.32}}, {"form": "F", "O": {"height_A": -0.77, "neighbours_A": {"Ti": [1.9], "Cu": [1.9, 2.05, 2.07]}, "next_atom_beyond_those_A": 2.38, "Voronoi_volume_A3": 9.5, "Bader_charge_e": -1.19}, "over_the_lowest_form_eV": {"r²SCAN": 0.5}}, {"form": "G", "O": {"height_A": -0.46, "neighbours_A": {"Cu": [1.92, 1.99, 2.0], "Ti": [2.02, 2.18], "N": [2.37, 2.42]}, "next_atom_beyond_those_A": 2.56, "Voronoi_volume_A3": 8.7, "Bader_charge_e": -1.2}, "over_the_lowest_form_eV": {"r²SCAN": 0.63}}], "lowest_form_over_the_lowest_state_of_O_here_eV": {"r²SCAN": 0.07, "PBEsol": 0.0, "RPBE": 0.0}, "main_hops": [{"hop": 1, "between_forms": ["C", "A"], "atoms_that_move_A": [["O", 2.85], ["Cu", 1.01]], "O_at_the_top": {"height_A": -0.5, "neighbours_A": {"Cu": [1.82, 1.97], "Ti": [1.86]}, "next_atom_beyond_those_A": 2.33, "Voronoi_volume_A3": 10.3, "Bader_charge_e": -1.15}, "top_over_its_two_ends_eV": {"r²SCAN": [0.72, 0.95]}, "top_over_the_lowest_form_eV": {"r²SCAN": 0.95}}, {"hop": 2, "between_forms": ["D", "E"], "atoms_that_move_A": [["O", 2.55], ["Cu", 0.95], ["Cu", 0.84], ["Cu", 0.83]], "O_at_the_top": {"height_A": -0.47, "neighbours_A": {"Ti": [1.86], "Cu": [1.86, 1.9]}, "next_atom_beyond_those_A": 2.44, "Voronoi_volume_A3": 10.3, "Bader_charge_e": -1.15}, "top_over_its_two_ends_eV": {"r²SCAN": [0.77, 0.7]}, "top_over_the_lowest_form_eV": {"r²SCAN": 1.02}}, {"hop": 3, "between_forms": ["F", "B"], "atoms_that_move_A": [["O", 3.27], ["Cu", 1.67], ["Cu", 1.59], ["Cu", 1.43], ["Cu", 1.3], ["Cu", 0.83]], "O_at_the_top": {"height_A": -0.52, "neighbours_A": {"Cu": [1.92, 1.95, 1.97], "Ti": [1.97, 2.41], "N": [2.4, 2.5]}, "next_atom_beyond_those_A": 3.08, "Voronoi_volume_A3": 9.4, "Bader_charge_e": -1.18}, "top_over_its_two_ends_eV": {"r²SCAN": [0.58, 0.9]}, "top_over_the_lowest_form_eV": {"r²SCAN": 1.08}}, {"hop": 4, "between_forms": ["C", "G"], "atoms_that_move_A": [["O", 3.46], ["Cu", 0.95], ["Cu", 0.86]], "O_at_the_top": {"height_A": -0.52, "neighbours_A": {"Cu": [1.82, 1.9], "Ti": [1.85]}, "next_atom_beyond_those_A": 2.33, "Voronoi_volume_A3": 9.5, "Bader_charge_e": -1.13}, "top_over_its_two_ends_eV": {"r²SCAN": [0.88, 0.47]}, "top_over_the_lowest_form_eV": {"r²SCAN": 1.11}}], "lowest_route_along_[110]": {"highest_hop": 4, "migration_barrier_eV": {"r²SCAN": 1.11, "PBEsol": 1.06, "RPBE": 0.9}}, "lowest_route_along_[-110]": {"highest_hop": 4, "migration_barrier_eV": {"r²SCAN": 1.11, "PBEsol": 1.06, "RPBE": 0.9}}}], "result": {"in the perfect crystal": {"carried_in_r²SCAN_by": "O as an interstitial", "activation_energy_eV": {"r²SCAN": 0.59, "PBEsol": 0.57, "RPBE": 0.47}}, "along [110]": {"carried_in_r²SCAN_by": "O as an interstitial", "activation_energy_eV": {"r²SCAN": 1.18, "PBEsol": 1.06, "RPBE": 0.9}}, "along [-110]": {"carried_in_r²SCAN_by": "O as an interstitial", "activation_energy_eV": {"r²SCAN": 1.18, "PBEsol": 1.06, "RPBE": 0.9}}, "segregation_energy_eV_negative_if_bound": {"r²SCAN": -2.2, "PBEsol": -2.0, "RPBE": -1.97}, "easiest_top_over_the_lowest_state_in_the_perfect_crystal_eV": {"r²SCAN": -1.03, "PBEsol": -0.94, "RPBE": -1.07}, "easiest_direction_less_the_perfect_crystal_eV": {"r²SCAN": 0.58, "PBEsol": 0.49, "RPBE": 0.44}, "agreement": "The methods agree on the sign. In r²SCAN, PBEsol and RPBE the activation energy is higher along the interface. They span 0.14 eV, or 24% of the largest.", "with_the_segregation_energy_counted": {"about": "That difference plus the segregation energy is the change in the activation energy of the flux of O, while it's dilute and in equilibrium with the perfect crystal. A strongly bound one soon fills its sites, and then gains less.", "easiest_direction_less_the_perfect_crystal_eV": {"r²SCAN": -1.62, "PBEsol": -1.51, "RPBE": -1.53}, "agreement": "The methods agree on the sign. In r²SCAN, PBEsol and RPBE that flux has a lower activation energy along the interface. They span 0.11 eV, or 7% of the largest."}, "log10_rates": {"about": "The common logarithm of (kT/h) exp(−E/kT), per second, with that activation energy as E. The prefactor is assumed, and entropies and correlation are left out, so it may be off by a few powers of ten.", "at_100_C": {"easiest direction": {"r²SCAN": -3.0, "PBEsol": -1.4, "RPBE": 0.7, "spread": 3.7}, "perfect crystal": {"r²SCAN": 4.9, "PBEsol": 5.2, "RPBE": 6.5, "spread": 1.6}}, "at_400_C": {"easiest direction": {"r²SCAN": 4.3, "PBEsol": 5.2, "RPBE": 6.4, "spread": 2.1}, "perfect crystal": {"r²SCAN": 8.7, "PBEsol": 8.9, "RPBE": 9.6, "spread": 0.9}}}}, "structures": {"of": "O as an interstitial, at the interface, relaxed in r²SCAN", "cell_A": [[-7.5849, 5.0566, 0.0], [-5.0566, -7.5849, 0.0], [3.7924, -2.5283, 23.6599]], "interface_at_z_A": 11.83, "symbols": "Cu Cu Cu Cu Cu Cu Cu Cu Cu Cu Cu Cu Cu Ti N Ti N Ti N Ti N Ti N Ti N Ti N Ti N Ti N Cu Cu Cu Cu Cu Cu Cu Cu Cu Cu Cu Cu Cu Cu Cu Cu Cu Cu Cu Cu Cu Cu Cu Cu Cu Cu Cu Cu Cu Cu Cu Cu Cu Cu Cu Cu Cu Cu Cu Cu Cu Cu Cu Cu Cu Cu Cu Cu Cu Cu Cu Cu Cu Cu Cu Cu Cu Cu Cu Cu Cu Cu Cu Cu Cu Cu Cu Cu Cu Cu Cu Cu Cu Cu Cu Cu Cu Cu Cu Cu Cu Cu Cu Cu Cu Cu Cu Cu Cu Cu Cu Ti N Ti N Ti N Ti N Ti N Ti N Ti N Ti N Ti N Ti N Ti N Ti N Ti N Ti N Ti N Ti N Ti N Ti N Ti N Ti N Ti N Ti N Ti N Ti N Ti N Ti N Ti N Cu O", "lowest_form_A": [[6.32, 1.26, 21.86], [13.81, -1.35, 21.41], [8.88, -1.25, 21.75], [8.76, 1.35, 21.41], [8.83, 3.83, 21.75], [11.39, -6.36, 21.75], [11.34, -1.28, 21.75], [11.37, 1.24, 21.68], [6.3, -3.79, 21.67], [6.41, -1.18, 21.41], [13.93, 1.26, 21.67], [8.85, -3.77, 21.68], [11.46, -3.88, 21.41], [10.54, 2.14, 19.23], [12.64, 2.53, 19.19], [7.21, -2.96, 19.23], [9.26, -2.53, 19.24], [8.89, -0.43, 19.23], [10.96, -0.0, 19.24], [13.02, 0.43, 19.23], [10.11, -6.74, 19.23], [9.68, -4.68, 19.23], [11.78, -4.2, 19.31], [11.34, -2.1, 19.23], [13.5, -1.66, 19.32], [8.01, 3.84, 19.24], [10.11, 4.21, 19.23], [4.63, -1.31, 19.24], [6.72, -0.87, 19.32], [6.32, 1.26, 19.27], [8.45, 1.66, 19.31], [7.58, 2.55, 23.42], [15.14, -0.02, 23.42], [10.1, 0.03, 23.43], [10.1, 2.5, 23.39], [5.1, -2.5, 23.42], [12.65, -5.08, 23.42], [12.67, -0.02, 23.39], [12.65, 2.53, 23.41], [7.57, -2.51, 23.39], [7.62, 0.0, 23.42], [10.13, -5.03, 23.39], [10.14, -2.56, 23.43], [12.62, -2.53, 23.42], [5.08, 6.33, 1.53], [7.58, -3.8, 1.53], [7.6, 3.79, 1.52], [2.54, -1.27, 1.52], [2.55, 1.27, 1.55], [10.12, -1.26, 1.54], [10.13, 3.8, 1.52], [5.06, -1.26, 1.52], [5.07, 1.25, 1.54], [5.06, 3.8, 1.55], [7.6, -1.27, 1.55], [7.59, 1.28, 1.54], [10.11, 1.26, 1.55], [6.34, 5.06, 3.3], [1.29, 0.0, 3.31], [8.87, 2.54, 3.32], [8.87, 5.06, 3.3], [3.8, -0.01, 3.32], [3.82, 2.53, 3.32], [11.39, 2.53, 3.31], [6.33, -2.53, 3.3], [6.34, -0.0, 3.31], [6.34, 2.53, 3.31], [8.87, -2.53, 3.32], [8.86, 0.0, 3.33], [11.39, 0.01, 3.32], [2.55, -1.29, 5.1], [2.55, 1.25, 5.1], [10.14, 3.82, 5.1], [5.07, -1.28, 5.09], [5.08, 1.26, 5.09], [5.1, 3.81, 5.08], [7.59, -3.79, 5.08], [7.59, -1.27, 5.08], [7.61, 1.27, 5.08], [7.61, 3.82, 5.09], [10.14, -1.26, 5.08], [10.15, 1.28, 5.12], [12.68, 1.27, 5.08], [3.83, -0.05, 6.84], [3.84, 2.56, 6.83], [6.33, -2.51, 6.93], [6.35, -0.02, 6.86], [6.35, 2.56, 6.85], [6.38, 5.05, 6.97], [8.84, -2.54, 6.84], [8.86, -0.02, 6.83], [8.85, 2.58, 6.84], [8.85, 5.07, 6.95], [11.48, 0.02, 6.86], [11.44, 2.58, 6.88], [8.87, -5.12, 6.87], [5.11, 1.34, 8.55], [5.06, 3.85, 8.82], [7.65, -1.31, 8.76], [7.61, 1.18, 8.6], [7.6, 3.69, 8.69], [2.63, -1.44, 9.12], [10.16, -1.25, 8.51], [10.14, 1.33, 8.44], [10.11, 3.84, 8.72], [5.07, -1.2, 8.66], [12.73, 1.28, 8.74], [7.65, -3.78, 8.7], [10.14, -3.88, 8.45], [6.33, 2.42, 10.41], [13.22, 0.25, 10.97], [8.66, -0.39, 10.98], [8.91, 2.05, 10.36], [4.49, -1.51, 11.03], [3.79, 0.62, 10.36], [10.93, 0.16, 10.27], [11.48, 2.5, 10.42], [7.05, -2.54, 10.91], [6.31, -0.0, 10.38], [8.93, -4.95, 10.58], [9.34, -2.61, 10.24], [11.58, -2.05, 11.01], [4.25, 0.85, 12.98], [6.31, 1.26, 13.02], [5.9, 3.34, 13.02], [8.01, 3.79, 13.02], [2.5, -1.61, 13.04], [4.62, -1.27, 13.02], [6.72, -0.8, 13.04], [8.83, -0.41, 12.98], [8.37, 1.68, 13.02], [10.53, 2.1, 13.04], [10.12, 4.14, 12.92], [7.14, -2.95, 12.99], [9.26, -2.57, 12.96], [11.38, -2.11, 12.99], [10.93, 0.04, 12.96], [13.06, 0.42, 12.99], [12.62, 2.52, 13.02], [9.66, -4.64, 12.97], [6.3, 1.27, 15.12], [8.41, 1.68, 15.06], [8.01, 3.8, 15.09], [10.11, 4.21, 15.05], [4.63, -1.28, 15.09], [6.73, -0.84, 15.07], [8.85, -0.43, 15.07], [10.94, -0.0, 15.02], [10.51, 2.11, 15.11], [12.63, 2.53, 15.04], [7.15, -2.94, 15.09], [9.26, -2.53, 15.01], [11.36, -2.11, 15.07], [5.89, 3.37, 15.06], [13.05, 0.41, 15.08], [2.52, -1.68, 15.05], [9.7, -4.62, 15.08], [4.21, 0.84, 15.05], [8.42, 1.68, 17.18], [10.53, 2.11, 17.2], [10.11, 4.2, 17.17], [7.16, -2.95, 17.2], [6.74, -0.84, 17.18], [8.84, -0.42, 17.2], [10.95, 0.0, 17.16], [13.05, 0.42, 17.19], [12.64, 2.53, 17.15], [9.69, -4.64, 17.2], [9.27, -2.54, 17.16], [11.37, -2.11, 17.19], [13.48, -1.69, 17.18], [8.0, 3.79, 17.21], [10.11, -6.74, 17.15], [4.63, -1.26, 17.21], [11.8, -4.21, 17.19], [6.32, 1.26, 17.24], [7.85, 4.2, 11.04], [5.12, -3.55, 11.01]], "top_of_the_easiest_route_A": [[6.32, 1.26, 21.86], [13.81, -1.35, 21.41], [8.88, -1.25, 21.75], [8.76, 1.35, 21.41], [8.83, 3.83, 21.75], [11.39, -6.36, 21.75], [11.34, -1.28, 21.75], [11.37, 1.24, 21.68], [6.3, -3.79, 21.67], [6.41, -1.18, 21.41], [13.93, 1.26, 21.67], [8.85, -3.77, 21.68], [11.46, -3.88, 21.41], [10.54, 2.14, 19.23], [12.64, 2.53, 19.19], [7.21, -2.96, 19.23], [9.26, -2.53, 19.24], [8.89, -0.43, 19.23], [10.96, -0.0, 19.24], [13.02, 0.43, 19.23], [10.11, -6.74, 19.23], [9.68, -4.68, 19.23], [11.78, -4.2, 19.31], [11.34, -2.1, 19.23], [13.5, -1.66, 19.32], [8.01, 3.84, 19.24], [10.11, 4.21, 19.23], [4.63, -1.31, 19.24], [6.72, -0.87, 19.32], [6.32, 1.26, 19.27], [8.45, 1.66, 19.31], [7.57, 2.57, 23.42], [15.13, -0.02, 23.42], [10.08, 0.04, 23.42], [10.09, 2.51, 23.38], [5.08, -2.49, 23.42], [12.64, -5.07, 23.42], [12.66, -0.01, 23.39], [12.64, 2.54, 23.41], [7.55, -2.5, 23.38], [7.6, 0.01, 23.42], [10.12, -5.02, 23.38], [10.13, -2.55, 23.43], [12.61, -2.52, 23.42], [5.05, 6.34, 1.52], [7.56, -3.78, 1.52], [7.58, 3.81, 1.51], [2.51, -1.25, 1.51], [2.53, 1.3, 1.54], [10.1, -1.24, 1.54], [10.1, 3.82, 1.51], [5.04, -1.24, 1.52], [5.04, 1.27, 1.53], [5.03, 3.82, 1.54], [7.58, -1.25, 1.54], [7.57, 1.29, 1.53], [10.09, 1.27, 1.54], [6.31, 5.09, 3.29], [1.26, 0.04, 3.3], [8.83, 2.57, 3.3], [8.83, 5.09, 3.29], [3.76, 0.02, 3.31], [3.77, 2.55, 3.33], [11.36, 2.56, 3.3], [6.29, -2.5, 3.29], [6.3, 0.02, 3.3], [6.29, 2.56, 3.29], [8.83, -2.5, 3.32], [8.82, 0.03, 3.32], [11.36, 0.03, 3.33], [2.51, -1.26, 5.1], [2.49, 1.27, 5.12], [10.08, 3.86, 5.08], [5.01, -1.25, 5.08], [5.03, 1.28, 5.07], [5.07, 3.84, 5.07], [7.54, -3.76, 5.07], [7.52, -1.24, 5.08], [7.54, 1.33, 5.05], [7.57, 3.85, 5.08], [10.09, -1.23, 5.11], [10.09, 1.33, 5.07], [12.66, 1.32, 5.05], [3.76, -0.03, 6.86], [3.82, 2.57, 6.79], [6.22, -2.47, 6.92], [6.26, 0.04, 6.85], [6.3, 2.58, 6.86], [6.34, 5.08, 6.95], [8.73, -2.51, 6.84], [8.76, 0.09, 6.76], [8.81, 2.63, 6.84], [8.82, 5.09, 6.97], [11.46, 0.12, 6.78], [11.36, 2.64, 6.83], [8.79, -5.1, 6.89], [5.01, 1.39, 8.61], [5.0, 3.87, 8.77], [7.52, -1.21, 8.68], [7.54, 1.23, 8.6], [7.57, 3.73, 8.68], [2.57, -1.44, 9.05], [10.12, -1.11, 8.27], [10.09, 1.42, 8.44], [10.01, 4.04, 9.12], [5.0, -1.14, 8.7], [12.59, 1.28, 8.7], [7.46, -3.75, 8.66], [10.07, -3.8, 8.42], [6.36, 2.51, 10.39], [13.2, 0.18, 10.93], [8.52, -0.18, 10.98], [8.88, 2.13, 10.34], [4.52, -1.58, 11.06], [3.66, 0.53, 10.36], [10.84, 0.06, 10.21], [11.3, 2.45, 10.55], [6.76, -2.56, 10.76], [6.19, 0.08, 10.41], [8.72, -5.04, 10.34], [9.25, -2.22, 10.0], [11.66, -2.08, 10.96], [4.28, 0.82, 13.04], [6.32, 1.26, 13.03], [5.92, 3.34, 13.02], [8.02, 3.78, 13.0], [2.52, -1.64, 13.04], [4.64, -1.27, 13.03], [6.74, -0.85, 13.03], [8.84, -0.44, 12.96], [8.38, 1.7, 12.99], [10.57, 2.11, 12.96], [10.15, 4.14, 12.99], [7.14, -2.94, 12.99], [9.28, -2.56, 12.9], [11.38, -2.14, 12.96], [10.95, 0.03, 12.94], [13.09, 0.42, 12.97], [12.69, 2.54, 12.99], [9.76, -4.74, 13.18], [6.33, 1.26, 15.12], [8.43, 1.67, 15.05], [8.02, 3.77, 15.08], [10.12, 4.2, 15.03], [4.64, -1.29, 15.09], [6.75, -0.85, 15.07], [8.86, -0.42, 15.07], [10.96, -0.01, 15.01], [10.53, 2.09, 15.07], [12.64, 2.52, 15.02], [7.18, -2.95, 15.09], [9.28, -2.54, 15.03], [11.37, -2.11, 15.08], [5.9, 3.36, 15.06], [13.06, 0.41, 15.07], [2.54, -1.71, 15.06], [9.72, -4.64, 15.14], [4.23, 0.84, 15.08], [8.43, 1.67, 17.18], [10.54, 2.1, 17.19], [10.12, 4.2, 17.16], [7.17, -2.95, 17.19], [6.75, -0.85, 17.18], [8.85, -0.43, 17.19], [10.96, 0.0, 17.15], [13.06, 0.42, 17.19], [12.64, 2.52, 17.16], [9.7, -4.64, 17.22], [9.28, -2.53, 17.18], [11.38, -2.11, 17.19], [13.48, -1.69, 17.18], [8.01, 3.78, 17.2], [10.11, -6.75, 17.17], [4.64, -1.27, 17.21], [11.81, -4.21, 17.19], [6.32, 1.26, 17.24], [7.96, 4.22, 11.04], [9.17, -3.48, 11.31]]}, "run_times": ["search for forms and paths on the learned potential PET-MAD, 20 runs (108 to 178 atoms): 2 to 765 s each on 8 vCPUs (AMD EPYC, Intel Xeon).", "search for forms and paths on the learned potential PET-MAD (178 atoms): 4,738 s on 16 vCPUs (AMD EPYC).", "force constants on the learned potential PET-MAD, from which DFT's optimiser starts, 23 runs (177 to 178 atoms): 45 to 127 s each on 8 vCPUs (AMD EPYC, Intel Xeon).", "r²SCAN relaxations of forms, paths and saddles in the DFT code, 3 runs (177 to 178 atoms): 1,009 to 1,455 s each on 16 vCPUs (AMD EPYC, Intel Xeon, Intel Xeon 6975P-C).", "r²SCAN single point, with a search for lower electronic states, in the DFT code, 4 runs (108 to 177 atoms): 441 to 2,154 s each on 16 vCPUs (AMD EPYC, AMD EPYC 9755).", "PBEsol stresses of the perfect crystal, for its lattice, in the DFT code (1 atoms): 4 s on 16 vCPUs (AMD EPYC).", "PBEsol single point, with a search for lower electronic states, in the DFT code, 7 runs (108 to 178 atoms): 23 to 47 s each on one H100.", "RPBE stresses of the perfect crystal, for its lattice, in the DFT code (1 atoms): 5 s on 16 vCPUs (AMD EPYC).", "RPBE single point, with a search for lower electronic states, in the DFT code, 7 runs (108 to 178 atoms): 26 to 47 s each on one H100.", "r²SCAN relaxations of forms, paths and saddles in the DFT code, 30 runs (178 atoms): 1 to 86 s each on one H100.", "r²SCAN single point, with a search for lower electronic states, in the DFT code, 15 runs (108 to 178 atoms): 37 to 138 s each on one H100.", "PBEsol single point, with a search for lower electronic states, in the DFT code, 2 runs (108 to 177 atoms): 281 to 1,007 s each on 16 vCPUs (AMD EPYC, Intel Xeon 6975P-C).", "RPBE single point, with a search for lower electronic states, in the DFT code, 2 runs (108 to 177 atoms): 298 to 1,505 s each on 16 vCPUs (AMD EPYC, AMD EPYC 9755).", "r²SCAN relaxations of forms, paths and saddles in the DFT code, 4 runs (108 to 109 atoms): 211 to 590 s each on 8 vCPUs (AMD EPYC, Intel Xeon)."]}